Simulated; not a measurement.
{"material": "Cmc2₁ SrBi₂Ta₂O₉(100) on Pnma NdScO₃(101)", "family": "junctions of semiconductors and insulators", "design": {"substrate": "NdScO3", "film": "SrBi2Ta2O9", "fit": 1}, "method": "One abrupt interface between two stoichiometric slabs in vacuum, at 0 K, with the film strained to the substrate. Indices are on the axes of each space group's standard setting. Each crystal was relaxed beforehand in r²SCAN+rVV10 in VASP. The learned potential PET-MAD ranked its faces and endings, and with D3 chose the arrangement, and but for magnetic metals and some other magnets set the film's thinning and inner displacements and each slab's far face, which DFT holds as they are. r²SCAN+rVV10 in our DFT code (PAW, 480 eV, dipole correction) relaxed up to 6 Å on each side of the interface, and the same atoms of each slab alone, for up to three pairs of endings. The values are those of the pair with the highest work of separation less the cost of its two cuts, which is the potential's less what the bare slabs gain in DFT. Band edges are those of the unstrained bulk crystals in HSE06, plus any spin–orbit shift from r²SCAN in VASP, lined up by the atoms' potentials in each slab's middle, and followed to the interface along any field there.", "check_against_measurements": {"summary": "The valence offsets were compared with published measurements on 103 pairs, whatever face was measured, and the conduction offsets on 40, many of them derived from measured gaps. They were 0.91 and 0.93 eV off (root mean square). Half of the valence offsets were within 0.38 eV, but 19 missed by over 1 eV, and the worst by 3.9 eV. Sorted afterwards, those with a face that is said to be made neutral by a partly filled plane, or with a warning of a field, did no better than predicting no change, and those with a gap of over 6 eV were about 1.2 eV off. The work and the dipole are unchecked. About a fifth of the library was added after this comparison: most of its magnets, ordered alloys and semimetals, every crystal of over 24 atoms, and those with Pr, Nd or a noble gas.", "properties": {"valence offset": {"bar": "missed, with a mean error in a change of 0.92 eV, against a bar of 0.35 and 1.76 for predicting no change", "least_change_taken_as_resolved": "0.95 eV"}, "conduction offset": {"bar": "missed, with a mean error in a change of 0.70 eV, against a bar of 0.35 and 1.42 for predicting no change", "least_change_taken_as_resolved": "0.95 eV"}}}, "known_limit": "Our DFT code often warns that a k-mesh, which is shifted off Γ, lacks the crystal's symmetry. For 107 bulk crystals with that warning, the HSE06 gaps were within 0.1 eV of VASP's. Its effect on the slabs is untested.", "warnings": ["The 4f electrons of Nd are held in the core, as for a trivalent atom, by pslibrary's PAW files with an added f projector that was set by agreement with VASP.", "In real NdScO₃, 4f levels can lie inside this gap, which may then be narrower by half an eV or more, and neither code has them.", "Only those faces of SrBi₂Ta₂O₉ that have small cells were tried, so it may have one of lower energy.", "Nothing tests how far the two crystals would react in time, or whether this interface could be grown. Other faces, endings or oxygen contents can give very different values."], "caution": "Some of these results are doubtful; see the notes after them.", "substrate": {"formula": "NdScO3", "space_group": "Pnma", "lattice_lengths_A": [5.796, 8.004, 5.571], "face": "(101)", "cells_in_the_ending": 1, "outer_planes_before_relaxing": "O, Nd₂O₄ at 1.3 Å, Nd₂ at 1.6 Å, O₃ at 2.9 Å (the cut goes through a plane of O₃, and leaves it partly filled, with O)", "on_the_relaxed_bare_face": "each element's outermost atom lies at a depth of 0.0 Å for O, 0.9 Å for Nd and 3.1 Å for Sc", "hse06_gap_eV": 6.12, "r2scan_rvv10_gap_without_spin_orbit_coupling_eV": 4.91, "spin_orbit_coupling_included": true, "bare_ionisation_energy_eV": 6.32, "bare_electron_affinity_eV": 0.2}, "film": {"formula": "SrBi2Ta2O9", "space_group": "Cmc2_1", "lattice_lengths_A": [24.755, 5.533, 5.518], "face": "(100)", "cells_in_the_ending": 1, "outer_planes_before_relaxing": "O₂, Bi₂ at 1.3 Å, O₂ at 2.3 Å (the cut goes through a plane of O₄, and leaves it partly filled, with O₂)", "on_the_relaxed_bare_face": "each element's outermost atom lies at a depth of 0.0 Å for O, 1.1 Å for Bi, 4.2 Å for Ta and 6.2 Å for Sr", "note": "The lattice lengths are the unstrained crystal's, and the bare levels the strained film's.", "hse06_gap_eV": 3.74, "r2scan_rvv10_gap_without_spin_orbit_coupling_eV": 2.9, "spin_orbit_coupling_included": true, "bare_ionisation_energy_eV": 8.69, "bare_electron_affinity_eV": 4.95}, "fit": "2 cells of SrBi₂Ta₂O₉(100) on 1 of NdScO₃(101), with [011] along [010], in 64.3 Å² and 212 atoms; the film is strained by +2.9% and +2.4% in the plane and −1.4% along its normal", "values": {"valence_offset_eV": 0.04, "conduction_offset_eV": -2.34, "work_of_separation_J_per_m2": 2.11, "shortest_distance_across_A": 2.16, "interface_dipole_eV": 2.41, "alignment": "between types I and II, as the two valence edges are nearly level"}, "standard_errors": {}, "definitions": {"valence_offset_eV": "The film's valence edge less the substrate's.", "conduction_offset_eV": "The film's conduction edge less the substrate's.", "work_of_separation_J_per_m2": "The energy to part the interface into two relaxed slabs, with the film still strained.", "shortest_distance_across_A": "The shortest distance between an atom of the substrate and one of the film.", "interface_dipole_eV": "How far joining raises the film's levels against the substrate's, from where a common vacuum level puts them."}, "search": ["the learned potential PET-MAD, with D3's dispersion, relaxed 48 placings of 3 pairs of endings, and has a work of separation of 1.95 J/m² for this one", "NdScO₃ ends, before relaxing and in one cell of its face, in O, Nd₂O₄ at 1.3 Å, Nd₂ at 1.6 Å, O₃ at 2.9 Å (the cut goes through a plane of O₃, and leaves it partly filled, with O)", "SrBi₂Ta₂O₉ ends, before relaxing and in one cell of its face, in O₂, Bi₂ at 1.3 Å, O₂ at 2.3 Å (the cut goes through a plane of O₄, and leaves it partly filled, with O₂)", "the potential has no spin, and was given La in place of Nd"], "other_endings": ["in the same DFT with NdScO₃ ending in O₃, Sc₄O at 0.5 Å, O₃ at 0.9 Å, Nd₂O₄ at 2.3 Å (the cut goes through a plane of O₄, and leaves it partly filled, with O₃), which ranks 0.40 J/m² behind: valence offset −0.23 eV, conduction offset −2.61 eV, dipole +2.55 eV and work of separation 1.73 J/m², with a bare ionisation energy of 5.91 eV for NdScO₃ and O–Sc nearest across (its joined cell's furthest atom, of Bi, moved 1.67 Å; less sure, for a rearranged joined cell)", "in the same DFT with NdScO₃ ending in Nd₂O₂, O₃ at 1.5 Å, Sc₄O at 2.0 Å, O₃ at 2.4 Å (the cut goes through a plane of Nd₄O₄, and leaves it partly filled, with Nd₂O₂), which ranks 0.71 J/m² behind: valence offset −0.73 eV, conduction offset −3.11 eV, dipole +2.08 eV and work of separation 1.44 J/m², with a bare ionisation energy of 5.88 eV for NdScO₃ and Bi–O nearest across (its joined cell's furthest atom, of Bi, moved 0.63 Å)"], "bonding": "shortest distance across 2.16 Å (Bi–O, the film's atom first); contacts within 1.17 times their covalent radii and 0.7 Å of both atoms' shortest: Bi–O 7.8 per nm² at 2.16–2.45 Å, O–Nd 12.4 per nm² at 2.32–2.69 Å", "structure": {"cell_A": [[8.004, 0.0, 0.0], [0.0, 8.039, 0.0], [0.0, 0.0, 57.6]], "symbols": "O O O Sc Sc Sc Sc O O O O Nd Nd O O O O Nd Nd O O O O Sc Sc Sc Sc O O O O Nd Nd O O O O Nd Nd O O O O Sc Sc Sc Sc O O O O Nd Nd O O O O Nd Nd O O O O Sc Sc Sc Sc O O O O Nd Nd O O O O Nd Nd O O O O Sc Sc Sc Sc O O O O Nd Nd O O O O Nd Nd O O O Bi Bi O O Ta Ta O O O O Sr Sr O O O O O O Ta Ta O O Bi Bi O O O O Bi Bi O O Ta Ta O O O O Sr Sr O O O O Ta Ta O O O O Bi Bi O O O O Bi Bi O O Ta Ta O O O O Sr Sr O O O O O O Ta Ta O O Bi Bi O O O O Bi Bi O O Ta Ta O O O O Sr Sr O O O O Ta Ta O O O O Bi Bi O O", "substrate_atoms": 100, "positions_from_the_learned_potential_A": [[4.15, 5.36, 6.79], [7.84, 5.36, 6.79], [2.0, 7.58, 6.84], [0.09, 3.42, 7.04], [7.98, 7.37, 6.94], [4.02, 7.37, 6.94], [3.91, 3.42, 7.04], [6.0, 7.41, 7.5], [4.24, 1.44, 7.17], [7.77, 1.44, 7.18], [2.0, 3.34, 7.44], [2.01, 5.43, 8.79], [2.0, 1.16, 8.74], [4.53, 3.63, 8.89], [7.47, 3.63, 8.9], [3.62, 7.11, 8.95], [0.38, 7.11, 8.95], [6.0, 1.42, 8.92], [6.01, 5.6, 8.97], [6.0, 7.64, 10.44], [3.54, 1.39, 10.57], [0.46, 1.38, 10.57], [2.0, 3.93, 10.6], [7.98, 7.44, 10.97], [7.96, 3.38, 10.93], [4.04, 3.38, 10.93], [4.02, 7.44, 10.97], [6.0, 2.81, 11.22], [4.4, 5.41, 11.31], [7.61, 5.41, 11.31], [2.0, 7.15, 11.55], [2.0, 1.28, 12.67], [2.0, 5.18, 12.79], [4.46, 7.9, 12.95], [7.55, 7.9, 12.95], [3.54, 3.05, 12.97], [0.46, 3.05, 12.97], [6.0, 5.77, 13.13], [6.0, 1.63, 13.25], [6.0, 3.8, 14.37], [3.54, 5.54, 14.55], [0.46, 5.54, 14.55], [2.0, 0.11, 14.69], [0.0, 3.54, 14.97], [0.0, 7.56, 14.97], [4.0, 7.56, 14.97], [4.0, 3.54, 14.97], [6.0, 6.98, 15.24], [4.46, 1.54, 15.38], [7.55, 1.54, 15.38], [2.0, 3.29, 15.57], [2.0, 5.46, 16.69], [2.0, 1.32, 16.81], [4.46, 4.04, 16.97], [7.55, 4.04, 16.97], [3.54, 7.23, 16.98], [0.46, 7.23, 16.98], [6.0, 1.91, 17.14], [6.0, 5.81, 17.26], [6.0, 7.98, 18.39], [3.54, 1.68, 18.57], [0.46, 1.68, 18.57], [2.0, 4.29, 18.71], [0.0, 7.72, 18.98], [0.0, 3.7, 18.98], [4.0, 3.7, 18.98], [4.0, 7.72, 18.98], [6.0, 3.11, 19.26], [4.46, 5.72, 19.4], [7.55, 5.72, 19.4], [2.0, 7.47, 19.58], [2.01, 1.66, 20.9], [1.97, 5.55, 20.91], [4.43, 0.1, 20.96], [7.59, 8.04, 20.99], [3.75, 3.32, 21.0], [0.31, 3.46, 21.02], [5.99, 5.88, 21.18], [6.0, 1.84, 21.24], [6.02, 4.17, 22.96], [3.62, 5.72, 22.55], [0.49, 5.74, 22.95], [1.99, 0.2, 22.81], [0.07, 3.67, 23.12], [8.0, 7.79, 23.02], [4.0, 7.76, 22.96], [3.95, 3.72, 23.08], [6.02, 7.27, 23.2], [4.45, 1.73, 23.39], [7.46, 1.75, 23.13], [2.02, 3.18, 23.14], [2.02, 5.83, 24.93], [2.06, 1.56, 24.96], [3.76, 4.32, 25.21], [0.47, 3.26, 25.41], [3.86, 7.26, 24.87], [0.11, 0.05, 25.14], [6.09, 1.5, 25.11], [5.76, 5.84, 25.08], [5.84, 7.69, 26.66], [7.98, 1.53, 50.81], [1.61, 3.91, 50.81], [5.56, 6.23, 49.69], [2.28, 5.49, 49.69], [7.32, 0.01, 48.43], [4.11, 7.25, 48.43], [7.78, 7.76, 46.63], [3.81, 7.74, 46.63], [7.7, 5.65, 46.67], [1.73, 7.63, 46.67], [7.79, 1.62, 46.21], [1.72, 3.71, 46.21], [1.8, 5.75, 44.6], [1.83, 1.71, 44.6], [3.53, 7.79, 44.6], [7.85, 7.46, 44.6], [1.72, 3.72, 42.91], [7.8, 1.63, 42.91], [1.73, 7.61, 42.56], [7.66, 5.66, 42.55], [3.81, 7.75, 42.55], [7.81, 7.76, 42.56], [3.92, 7.35, 40.72], [7.43, 7.85, 40.72], [2.28, 5.89, 39.72], [5.99, 6.18, 39.72], [2.02, 7.77, 38.53], [7.86, 5.92, 38.54], [1.85, 3.91, 38.47], [0.02, 1.74, 38.46], [8.0, 4.17, 37.28], [0.28, 7.9, 37.28], [1.43, 5.83, 36.28], [1.91, 1.32, 36.28], [1.8, 5.75, 34.45], [1.81, 1.72, 34.45], [1.65, 3.65, 34.45], [7.73, 1.57, 34.45], [1.8, 7.66, 34.09], [7.72, 5.73, 34.09], [7.8, 7.76, 32.4], [3.83, 7.74, 32.4], [1.52, 1.76, 32.4], [1.85, 5.45, 32.4], [7.72, 5.72, 30.74], [1.78, 7.66, 30.61], [1.81, 1.72, 30.32], [1.79, 5.7, 30.37], [7.73, 1.61, 30.36], [1.71, 3.66, 30.44], [1.93, 1.63, 28.48], [1.36, 5.66, 28.54], [0.17, 7.47, 27.47], [7.85, 3.9, 27.44], [7.9, 5.69, 26.33], [2.14, 7.52, 26.65], [3.98, 5.55, 50.81], [5.61, 7.93, 50.81], [1.56, 2.21, 49.69], [6.29, 1.47, 49.69], [3.32, 4.03, 48.43], [0.11, 3.23, 48.43], [3.78, 3.74, 46.63], [7.81, 3.72, 46.63], [3.69, 1.63, 46.67], [5.73, 3.61, 46.67], [3.79, 5.64, 46.21], [5.72, 7.73, 46.21], [5.8, 1.74, 44.6], [5.83, 5.73, 44.6], [7.53, 3.77, 44.6], [3.85, 3.44, 44.6], [5.72, 7.74, 42.91], [3.8, 5.65, 42.91], [5.73, 3.59, 42.56], [3.66, 1.64, 42.55], [7.81, 3.73, 42.55], [3.81, 3.74, 42.56], [7.92, 3.33, 40.72], [3.43, 3.83, 40.72], [6.28, 1.87, 39.72], [1.99, 2.16, 39.72], [6.02, 3.75, 38.53], [3.86, 1.9, 38.54], [5.86, 7.93, 38.47], [4.02, 5.76, 38.46], [4.0, 0.15, 37.28], [4.28, 3.88, 37.28], [5.43, 1.81, 36.28], [5.91, 5.34, 36.28], [5.8, 1.73, 34.45], [5.81, 5.74, 34.45], [5.65, 7.67, 34.45], [3.73, 5.59, 34.45], [5.8, 3.64, 34.09], [3.72, 1.72, 34.09], [3.8, 3.75, 32.4], [7.83, 3.72, 32.4], [5.53, 5.78, 32.4], [5.85, 1.43, 32.4], [3.74, 1.66, 30.71], [5.79, 3.64, 30.78], [5.81, 5.71, 30.35], [5.82, 1.72, 30.41], [3.74, 5.63, 30.34], [5.71, 7.67, 30.3], [5.96, 5.24, 28.54], [5.43, 1.97, 28.56], [4.24, 3.55, 27.51], [3.99, 0.03, 27.74], [3.91, 1.72, 26.43], [6.01, 3.6, 26.38]], "relaxed_positions_A": [[4.15, 5.36, 6.79], [7.84, 5.36, 6.79], [2.0, 7.58, 6.84], [0.09, 3.42, 7.04], [7.98, 7.37, 6.94], [4.02, 7.37, 6.94], [3.91, 3.42, 7.04], [6.0, 7.41, 7.5], [4.24, 1.44, 7.17], [7.77, 1.44, 7.18], [2.0, 3.34, 7.44], [2.01, 5.43, 8.79], [2.0, 1.16, 8.74], [4.53, 3.63, 8.89], [7.47, 3.63, 8.9], [3.62, 7.11, 8.95], [0.38, 7.11, 8.95], [6.0, 1.42, 8.92], [6.01, 5.6, 8.97], [6.0, 7.64, 10.44], [3.54, 1.39, 10.57], [0.46, 1.38, 10.57], [2.0, 3.93, 10.6], [7.98, 7.44, 10.97], [7.96, 3.38, 10.93], [4.04, 3.38, 10.93], [4.02, 7.44, 10.97], [6.0, 2.81, 11.22], [4.4, 5.41, 11.31], [7.61, 5.41, 11.31], [2.0, 7.15, 11.55], [2.0, 1.28, 12.67], [2.0, 5.18, 12.79], [4.46, 7.9, 12.95], [7.55, 7.9, 12.95], [3.54, 3.05, 12.97], [0.46, 3.05, 12.97], [6.0, 5.77, 13.13], [6.0, 1.63, 13.25], [6.0, 3.8, 14.37], [3.54, 5.54, 14.55], [0.46, 5.54, 14.55], [2.0, 0.11, 14.69], [0.0, 3.54, 14.97], [0.0, 7.56, 14.97], [4.0, 7.56, 14.97], [4.0, 3.54, 14.97], [6.0, 6.98, 15.24], [4.46, 1.54, 15.38], [7.55, 1.54, 15.38], [2.0, 3.29, 15.57], [2.0, 5.46, 16.69], [2.0, 1.32, 16.81], [4.46, 4.04, 16.97], [7.55, 4.04, 16.97], [3.54, 7.23, 16.98], [0.46, 7.23, 16.98], [6.0, 1.91, 17.14], [6.0, 5.81, 17.26], [6.0, 7.98, 18.39], [3.54, 1.68, 18.57], [0.46, 1.68, 18.57], [2.0, 4.29, 18.71], [0.0, 7.72, 18.98], [0.0, 3.7, 18.98], [4.0, 3.7, 18.98], [4.0, 7.72, 18.98], [6.0, 3.11, 19.26], [4.46, 5.72, 19.4], [7.55, 5.72, 19.4], [2.0, 7.47, 19.58], [2.0, 1.66, 20.79], [1.96, 5.5, 20.84], [4.49, 0.12, 20.93], [7.55, 8.11, 20.98], [3.7, 3.31, 20.96], [0.37, 3.44, 20.99], [5.98, 5.99, 21.15], [5.97, 1.91, 21.24], [6.02, 4.23, 22.78], [3.59, 5.75, 22.48], [0.5, 5.79, 22.86], [1.98, 0.29, 22.75], [0.08, 3.71, 23.05], [7.99, 7.85, 22.96], [3.96, 7.78, 22.88], [3.95, 3.75, 23.0], [6.02, 7.31, 23.2], [4.45, 1.76, 23.3], [7.42, 1.81, 23.13], [2.03, 3.23, 23.08], [2.0, 5.8, 24.81], [2.06, 1.58, 24.83], [3.79, 4.38, 25.12], [0.75, 3.45, 25.35], [3.84, 7.29, 24.79], [0.09, 0.22, 25.12], [5.99, 1.42, 25.01], [5.71, 5.83, 24.99], [5.8, 7.64, 26.52], [7.96, 1.5, 50.61], [1.58, 3.89, 50.61], [5.54, 6.2, 49.49], [2.26, 5.46, 49.49], [7.3, -0.01, 48.23], [4.09, 7.23, 48.23], [7.76, 7.73, 46.43], [3.79, 7.71, 46.43], [7.67, 5.63, 46.47], [1.71, 7.6, 46.47], [7.77, 1.6, 46.01], [1.7, 3.68, 46.01], [1.78, 5.73, 44.4], [1.81, 1.68, 44.4], [3.5, 7.77, 44.4], [7.83, 7.43, 44.4], [1.7, 3.7, 42.71], [7.78, 1.6, 42.71], [1.71, 7.58, 42.36], [7.64, 5.63, 42.35], [3.79, 7.72, 42.35], [7.79, 7.73, 42.36], [3.9, 7.33, 40.52], [7.41, 7.82, 40.52], [2.26, 5.86, 39.52], [5.97, 6.15, 39.52], [2.0, 7.74, 38.33], [7.84, 5.9, 38.34], [1.83, 3.89, 38.27], [-0.0, 1.71, 38.26], [7.98, 4.15, 37.08], [0.26, 7.87, 37.08], [1.41, 5.81, 36.08], [1.89, 1.29, 36.08], [1.78, 5.72, 34.25], [1.79, 1.69, 34.25], [1.63, 3.62, 34.25], [7.71, 1.54, 34.25], [1.78, 7.63, 33.89], [7.7, 5.71, 33.89], [7.78, 7.74, 32.2], [3.81, 7.71, 32.2], [1.5, 1.74, 32.2], [1.83, 5.42, 32.2], [7.7, 5.7, 30.52], [1.77, 7.63, 30.4], [1.79, 1.69, 30.12], [1.78, 5.67, 30.16], [7.72, 1.58, 30.18], [1.69, 3.63, 30.25], [1.89, 1.61, 28.27], [1.38, 5.6, 28.33], [0.12, 7.52, 27.28], [7.91, 3.93, 27.27], [7.84, 5.74, 26.14], [2.1, 7.49, 26.48], [3.96, 5.52, 50.61], [5.59, 7.91, 50.61], [1.54, 2.18, 49.49], [6.27, 1.44, 49.49], [3.3, 4.01, 48.23], [0.09, 3.21, 48.23], [3.76, 3.71, 46.43], [7.79, 3.69, 46.43], [3.67, 1.61, 46.47], [5.71, 3.58, 46.47], [3.77, 5.62, 46.01], [5.7, 7.7, 46.01], [5.78, 1.71, 44.4], [5.81, 5.7, 44.4], [7.51, 3.75, 44.4], [3.83, 3.41, 44.4], [5.7, 7.72, 42.71], [3.78, 5.62, 42.71], [5.71, 3.56, 42.36], [3.64, 1.61, 42.35], [7.79, 3.7, 42.35], [3.79, 3.71, 42.36], [7.9, 3.31, 40.52], [3.41, 3.8, 40.52], [6.26, 1.84, 39.52], [1.97, 2.13, 39.52], [6.0, 3.72, 38.33], [3.84, 1.88, 38.34], [5.84, 7.91, 38.27], [4.0, 5.73, 38.26], [3.98, 0.13, 37.08], [4.26, 3.85, 37.08], [5.41, 1.79, 36.08], [5.89, 5.31, 36.08], [5.78, 1.7, 34.25], [5.79, 5.71, 34.25], [5.63, 7.64, 34.25], [3.71, 5.56, 34.25], [5.78, 3.61, 33.89], [3.7, 1.69, 33.89], [3.78, 3.72, 32.2], [7.81, 3.69, 32.2], [5.51, 5.76, 32.2], [5.83, 1.4, 32.2], [3.72, 1.64, 30.5], [5.78, 3.61, 30.57], [5.79, 5.69, 30.15], [5.8, 1.69, 30.2], [3.72, 5.59, 30.15], [5.68, 7.64, 30.11], [5.89, 5.23, 28.33], [5.45, 1.94, 28.35], [4.29, 3.57, 27.32], [3.92, 0.01, 27.56], [3.88, 1.72, 26.26], [6.07, 3.54, 26.13]], "largest_force_eV_per_A": 0.074}, "notes_on_the_results": {"warnings": ["NdScO₃'s bare levels, and so the dipole, are those of its partly filled plane, and may be far from a real surface's. So may the line-up, where the crystals hardly bond.", "In the slab of SrBi₂Ta₂O₉, the elements' potentials have shifted from the bulk's by amounts that differ by 0.34 eV, and their mean places its edges.", "SrBi₂Ta₂O₉'s bare levels, and so the dipole, are those of its partly filled plane, and may be far from a real surface's. So may the line-up, where the crystals hardly bond.", "The joined cell has rearranged, moving an atom of O in NdScO₃ by 1.5 Å, and another search could end elsewhere."]}, "run_times": ["structure search with the learned potential PET-MAD and D3 (212 atoms): 792 s on 16 vCPUs (AMD EPYC).", "r²SCAN+rVV10 potentials and edges of a bulk crystal in our DFT code, 2 runs (20 to 28 atoms): 8 to 16 s each on 16 vCPUs (AMD EPYC).", "HSE06 band edges of a bulk crystal in our DFT code (20 atoms): 75 s on 60 vCPUs (AMD EPYC).", "HSE06 band edges of a bulk crystal in our DFT code (28 atoms): 33 s on 60 vCPUs (AMD EPYC).", "r²SCAN+rVV10 relaxation of a slab in our DFT code, 7 runs (100 to 212 atoms): 85 to 1,257 s each on 16 vCPUs (AMD EPYC, Intel Xeon).", "r²SCAN+rVV10 single point of a slab in our DFT code, 3 runs (212 atoms): 183 to 307 s each on 60 vCPUs (AMD EPYC, Intel Xeon).", "r²SCAN+rVV10 single point of a slab in our DFT code, 4 runs (100 to 112 atoms): 93 to 166 s each on 16 vCPUs (AMD EPYC, Intel Xeon)."]}